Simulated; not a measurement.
{"formula": "Na4Si2Se5", "space_group": "P-1", "property": "Bader charges", "method": {"name": "r²SCAN, with Bader's analysis of the density", "program": "our DFT code", "known_error": "In our tests on over 100 crystals, our DFT code's and VASP's mean charges of an element differed by 0.01 e in the median, and by about 0.3 e at most, in perchlorates, where our DFT code's match a calculation with all the electrons."}, "notes": ["Sites are numbered by element in the order of the structure's list, and are given only where an element's atoms differ by 0.05 e or more.", "A Bader charge is not an oxidation state: in a salt it's usually smaller, and in an alloy it also counts how the atoms share the space.", "Our own script averages the atoms' charges, and gives any maximum of the density on a bond between two like atoms of a non-metal or metalloid to those atoms.", "The remaining notes are on the crystal's structure and ground state.", "The gap in r²SCAN is typically 20 to 30% too narrow, by our tests."], "structure": {"cell": {"a": 7.049, "b": 8.017, "c": 10.534, "alpha": 73.15, "beta": 70.52, "gamma": 80.9}, "sites": [["Na", "1a", 0, 0, 0], ["Na", "1h", 0.5, 0.5, 0.5], ["Na", "2i", 0.0852, 0.4794, 0.3139], ["Na", "2i", 0.2046, 0.0006, 0.593], ["Na", "2i", 0.2743, 0.499, 0.8984], ["Si", "2i", 0.3814, 0.1505, 0.1673], ["Si", "2i", 0.425, 0.8461, 0.2278], ["Se", "2i", 0.0683, 0.241, 0.1539], ["Se", "2i", 0.1697, 0.75, 0.4214], ["Se", "2i", 0.2683, 0.2447, 0.7476], ["Se", "2i", 0.3672, 0.7538, 0.049], ["Se", "2i", 0.4589, 0.2473, 0.3226]], "relaxed_in": "r²SCAN", "starting_structure": "a guess, made by putting other elements into another crystal's structure, and relaxing or resizing it with learned potentials"}, "values": {"mean_charges_e": {"Na": 0.86, "Si": 1.66, "Se": -1.35}, "charges_of_unlike_sites_e": {"Se1": -1.39, "Se2": -1.38, "Se3": -1.38, "Se4": -1.25, "Se5": -1.37}, "mean_basin_volumes_Å3": {"Na": 10.0, "Si": 11.1, "Se": 41.2}}, "ground_state": {"method": "r²SCAN", "program": "our DFT code", "energy_above_hull_meV_per_atom": 0, "magnetic_order": "none"}, "run_times": {"this_property": ["Our DFT code, r²SCAN single point with Bader charges (22 atoms, 72 k-points): 31 s on 16 vCPUs (Intel Xeon)."]}}